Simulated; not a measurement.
{"series": "Diffusion of F in place of N, with one N vacancy, along grain boundaries of TiN (rock salt)", "what_changes": "the boundary", "about": "These values are gathered from the members' own records, and the series may have further members that aren't given here. A pair of members is compared in the methods that have both. The methods disagree on it if two put it in opposite orders, each by more than any stated margin, and it's otherwise too close to tell if one is within that margin. Signs are counted likewise. A percentage is null where the mean size is within the margin. Agreement between methods doesn't show that they're right.", "quantities": [{"quantity": "migration barrier in the easiest direction, in eV", "methods_and_checks": ["r²SCAN forms and saddles in the DFT code, from a learned potential's search, with the other methods as single points on those structures, scaled to their own lattices. They're at 0 K, with one defect in a small periodic cell. Each migration barrier counts from the lowest state in its own cell, so a boundary that binds the mover can have a higher one than the crystal and still carry more. A migration barrier leaves out the cost of forming the defect. No antisites were sought. Too few measurements could be compared to pass or fail our migration barriers in conducting compounds. The mean error of r²SCAN was 1.56 eV for 3 loosely measured activation energies of guests in films of TiN (205% of their size, with all of ours too high). Such measurements disagree widely, and a film may have open gaps between its grains."], "members": [{"member": "Σ3 (111)[1-10] symmetric tilt boundary", "r²SCAN": 2.87, "PBEsol": 2.94, "RPBE": 2.64}, {"member": "Σ5 (210)[001] symmetric tilt boundary", "r²SCAN": 3.35, "PBEsol": 3.48, "RPBE": 3.13}, {"member": "Σ5 (310)[001] symmetric tilt boundary", "r²SCAN": 2.7, "PBEsol": 2.67, "RPBE": 2.39}, {"member": "Σ13 (510)[001] symmetric tilt boundary", "r²SCAN": 2.58, "PBEsol": 2.67, "RPBE": 2.51}, {"member": "Σ3 (112)[1-10] symmetric tilt boundary", "r²SCAN": 2.8, "PBEsol": 2.72, "RPBE": 2.29}], "agreement": {"margin": 0.05, "all methods": {"on_each_member's_sign": {"agree": 5, "disagree": 0}, "on_each_pair's_order": {"agree": 7, "disagree": 3}}, "PBEsol against r²SCAN": {"on_each_member's_sign": {"agree": 5, "disagree": 0}, "on_each_pair's_order": {"agree": 7, "disagree": 0, "too_close_to_tell": 3}, "mean_difference": 0.036, "mean_absolute_difference_as_percent_of_the_mean_size": 2.8, "mean_absolute_difference_in_changes_between_members_as_percent_of_their_mean_size": 31.6}, "RPBE against r²SCAN": {"on_each_member's_sign": {"agree": 5, "disagree": 0}, "on_each_pair's_order": {"agree": 7, "disagree": 3}, "mean_difference": -0.268, "mean_absolute_difference_as_percent_of_the_mean_size": 9.4, "mean_absolute_difference_in_changes_between_members_as_percent_of_their_mean_size": 56.7}}}, {"quantity": "segregation energy of the lowest state, in eV (negative where it's bound)", "methods_and_checks": ["r²SCAN forms and saddles in the DFT code, from a learned potential's search, with the other methods as single points on those structures, scaled to their own lattices. They're at 0 K, with one defect in a small periodic cell. Each migration barrier counts from the lowest state in its own cell, so a boundary that binds the mover can have a higher one than the crystal and still carry more. A migration barrier leaves out the cost of forming the defect. No antisites were sought. Too few measurements could be compared to pass or fail our migration barriers in conducting compounds. The mean error of r²SCAN was 1.56 eV for 3 loosely measured activation energies of guests in films of TiN (205% of their size, with all of ours too high). Such measurements disagree widely, and a film may have open gaps between its grains."], "members": [{"member": "Σ3 (111)[1-10] symmetric tilt boundary", "r²SCAN": -0.38, "PBEsol": -0.29, "RPBE": -0.28}, {"member": "Σ5 (210)[001] symmetric tilt boundary", "r²SCAN": -1.19, "PBEsol": -1.12, "RPBE": -1.09}, {"member": "Σ5 (310)[001] symmetric tilt boundary", "r²SCAN": -1.89, "PBEsol": -1.91, "RPBE": -1.76}, {"member": "Σ13 (510)[001] symmetric tilt boundary", "r²SCAN": -2.02, "PBEsol": -1.96, "RPBE": -1.88}, {"member": "Σ3 (112)[1-10] symmetric tilt boundary", "r²SCAN": -1.84, "PBEsol": -1.77, "RPBE": -1.53}], "agreement": {"margin": 0.05, "all methods": {"on_each_member's_sign": {"agree": 5, "disagree": 0}, "on_each_pair's_order": {"agree": 8, "disagree": 0, "too_close_to_tell": 2}}, "PBEsol against r²SCAN": {"on_each_member's_sign": {"agree": 5, "disagree": 0}, "on_each_pair's_order": {"agree": 8, "disagree": 0, "too_close_to_tell": 2}, "mean_difference": 0.054, "mean_absolute_difference_as_percent_of_the_mean_size": 4.2, "mean_absolute_difference_in_changes_between_members_as_percent_of_their_mean_size": 5.8}, "RPBE against r²SCAN": {"on_each_member's_sign": {"agree": 5, "disagree": 0}, "on_each_pair's_order": {"agree": 9, "disagree": 0, "too_close_to_tell": 1}, "mean_difference": 0.156, "mean_absolute_difference_as_percent_of_the_mean_size": 10.7, "mean_absolute_difference_in_changes_between_members_as_percent_of_their_mean_size": 11.6}}}, {"quantity": "migration barrier in the easiest direction less the perfect crystal's, in eV", "methods_and_checks": ["r²SCAN forms and saddles in the DFT code, from a learned potential's search, with the other methods as single points on those structures, scaled to their own lattices. They're at 0 K, with one defect in a small periodic cell. Each migration barrier counts from the lowest state in its own cell, so a boundary that binds the mover can have a higher one than the crystal and still carry more. A migration barrier leaves out the cost of forming the defect. No antisites were sought. Too few measurements could be compared to pass or fail our migration barriers in conducting compounds. The mean error of r²SCAN was 1.56 eV for 3 loosely measured activation energies of guests in films of TiN (205% of their size, with all of ours too high). Such measurements disagree widely, and a film may have open gaps between its grains."], "members": [{"member": "Σ3 (111)[1-10] symmetric tilt boundary", "r²SCAN": -0.06, "PBEsol": 0.03, "RPBE": 0.02}, {"member": "Σ5 (210)[001] symmetric tilt boundary", "r²SCAN": 0.42, "PBEsol": 0.57, "RPBE": 0.51}, {"member": "Σ5 (310)[001] symmetric tilt boundary", "r²SCAN": -0.23, "PBEsol": -0.23, "RPBE": -0.23}, {"member": "Σ13 (510)[001] symmetric tilt boundary", "r²SCAN": -0.35}, {"member": "Σ3 (112)[1-10] symmetric tilt boundary", "r²SCAN": -0.13, "PBEsol": -0.19, "RPBE": -0.33}]}, {"quantity": "activation energy of that mover's dilute flux in the easiest direction less the perfect crystal's, in eV (with the segregation energy counted)", "methods_and_checks": ["r²SCAN forms and saddles in the DFT code, from a learned potential's search, with the other methods as single points on those structures, scaled to their own lattices. They're at 0 K, with one defect in a small periodic cell. Each migration barrier counts from the lowest state in its own cell, so a boundary that binds the mover can have a higher one than the crystal and still carry more. A migration barrier leaves out the cost of forming the defect. No antisites were sought. Too few measurements could be compared to pass or fail our migration barriers in conducting compounds. The mean error of r²SCAN was 1.56 eV for 3 loosely measured activation energies of guests in films of TiN (205% of their size, with all of ours too high). Such measurements disagree widely, and a film may have open gaps between its grains."], "members": [{"member": "Σ3 (111)[1-10] symmetric tilt boundary", "r²SCAN": -0.44, "PBEsol": -0.26, "RPBE": -0.26}, {"member": "Σ5 (210)[001] symmetric tilt boundary", "r²SCAN": -0.77, "PBEsol": -0.55, "RPBE": -0.58}, {"member": "Σ5 (310)[001] symmetric tilt boundary", "r²SCAN": -2.12, "PBEsol": -2.15, "RPBE": -1.98}, {"member": "Σ13 (510)[001] symmetric tilt boundary", "r²SCAN": -2.37, "PBEsol": -2.21, "RPBE": -1.99}, {"member": "Σ3 (112)[1-10] symmetric tilt boundary", "r²SCAN": -1.97, "PBEsol": -1.96, "RPBE": -1.85}], "agreement": {"margin": 0.05, "all methods": {"on_each_member's_sign": {"agree": 5, "disagree": 0}, "on_each_pair's_order": {"agree": 9, "disagree": 0, "too_close_to_tell": 1}}, "PBEsol against r²SCAN": {"on_each_member's_sign": {"agree": 5, "disagree": 0}, "on_each_pair's_order": {"agree": 10, "disagree": 0}, "mean_difference": 0.108, "mean_absolute_difference_as_percent_of_the_mean_size": 7.8, "mean_absolute_difference_in_changes_between_members_as_percent_of_their_mean_size": 12.9}, "RPBE against r²SCAN": {"on_each_member's_sign": {"agree": 5, "disagree": 0}, "on_each_pair's_order": {"agree": 9, "disagree": 0, "too_close_to_tell": 1}, "mean_difference": 0.202, "mean_absolute_difference_as_percent_of_the_mean_size": 13.2, "mean_absolute_difference_in_changes_between_members_as_percent_of_their_mean_size": 10.9}}}]}